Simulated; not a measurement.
{"material": "Pm-3m CsCl(110) on Pnma SrZnO₂(001)", "family": "junctions of semiconductors and insulators", "design": {"substrate": "SrZnO2", "film": "CsCl", "fit": 1}, "method": "One abrupt interface between two stoichiometric slabs in vacuum, at 0 K, with the film strained to the substrate. Indices are on the axes of each space group's standard setting. Each crystal was relaxed beforehand in r²SCAN+rVV10 in VASP. The learned potential PET-MAD ranked its faces and endings, and with D3 chose the arrangement, and but for magnetic metals and some other magnets set the film's thinning and inner displacements and each slab's far face, which DFT holds as they are. r²SCAN+rVV10 in our DFT code (PAW, 480 eV, dipole correction) relaxed up to 6 Å on each side of the interface, and the same atoms of each slab alone, for up to three pairs of endings. The values are those of the pair with the highest work of separation less the cost of its two cuts, which is the potential's less what the bare slabs gain in DFT. Band edges are those of the unstrained bulk crystals in HSE06, plus any spin–orbit shift from r²SCAN in VASP, lined up by the atoms' potentials in each slab's middle, and followed to the interface along any field there.", "check_against_measurements": {"summary": "The valence offsets were compared with published measurements on 103 pairs, whatever face was measured, and the conduction offsets on 40, many of them derived from measured gaps. They were 0.91 and 0.93 eV off (root mean square). Half of the valence offsets were within 0.38 eV, but 19 missed by over 1 eV, and the worst by 3.9 eV. Sorted afterwards, those with a face that is said to be made neutral by a partly filled plane, or with a warning of a field, did no better than predicting no change, and those with a gap of over 6 eV were about 1.2 eV off. The work and the dipole are unchecked. About a fifth of the library was added after this comparison: most of its magnets, ordered alloys and semimetals, every crystal of over 24 atoms, and those with Pr, Nd or a noble gas.", "properties": {"valence offset": {"bar": "missed, with a mean error in a change of 0.92 eV, against a bar of 0.35 and 1.76 for predicting no change", "least_change_taken_as_resolved": "0.95 eV"}, "conduction offset": {"bar": "missed, with a mean error in a change of 0.70 eV, against a bar of 0.35 and 1.42 for predicting no change", "least_change_taken_as_resolved": "0.95 eV"}}}, "warnings": ["Nothing tests how far the two crystals would react in time, or whether this interface could be grown. Other faces, endings or oxygen contents can give very different values."], "substrate": {"formula": "SrZnO2", "space_group": "Pnma", "lattice_lengths_A": [5.791, 3.333, 11.318], "face": "(001)", "cells_in_the_ending": 1, "outer_planes_before_relaxing": "O, SrZn at 1.0 Å, O₂ at 2.4 Å", "on_the_relaxed_bare_face": "each element's outermost atom lies at a depth of 0.0 Å for O, 0.7 Å for Zn and 1.0 Å for Sr", "hse06_gap_eV": 3.86, "r2scan_rvv10_gap_without_spin_orbit_coupling_eV": 2.74, "spin_orbit_coupling_included": true, "bare_ionisation_energy_eV": 6.43, "bare_electron_affinity_eV": 2.57}, "film": {"formula": "CsCl", "space_group": "Pm-3m", "lattice_lengths_A": [4.092, 4.092, 4.092], "face": "(110)", "cells_in_the_ending": 1, "outer_planes_before_relaxing": "CsCl, CsCl at 2.9 Å", "on_the_relaxed_bare_face": "each element's outermost atom lies at a depth of 0.0 Å for Cs and 0.0 Å for Cl", "note": "The lattice lengths are the unstrained crystal's, and the bare levels the strained film's.", "hse06_gap_eV": 6.59, "r2scan_rvv10_gap_without_spin_orbit_coupling_eV": 5.82, "spin_orbit_coupling_included": true, "bare_ionisation_energy_eV": 6.52, "bare_electron_affinity_eV": -0.07}, "fit": "4 cells of CsCl(110) on 5 of SrZnO₂(001), with [1-10] along [100], in 96.5 Å² and 216 atoms; the film is strained by +1.8% and +0.1% in the plane and −0.7% along its normal", "values": {"valence_offset_eV": -1.59, "conduction_offset_eV": 1.15, "work_of_separation_J_per_m2": 0.91, "shortest_distance_across_A": 2.65, "interface_dipole_eV": -1.5, "alignment": "straddling (type I), with the lower conduction edge in SrZnO₂ and the higher valence edge in SrZnO₂"}, "standard_errors": {}, "definitions": {"valence_offset_eV": "The film's valence edge less the substrate's.", "conduction_offset_eV": "The film's conduction edge less the substrate's.", "work_of_separation_J_per_m2": "The energy to part the interface into two relaxed slabs, with the film still strained.", "shortest_distance_across_A": "The shortest distance between an atom of the substrate and one of the film.", "interface_dipole_eV": "How far joining raises the film's levels against the substrate's, from where a common vacuum level puts them."}, "search": ["the learned potential PET-MAD, with D3's dispersion, relaxed 32 placings, and has a work of separation of 0.93 J/m² for this one", "SrZnO₂ ends, before relaxing and in one cell of its face, in O, SrZn at 1.0 Å, O₂ at 2.4 Å", "CsCl ends, before relaxing and in one cell of its face, in CsCl, CsCl at 2.9 Å"], "other_endings": [], "bonding": "shortest distance across 2.65 Å (Cs–O, the film's atom first); contacts within 1.17 times their covalent radii and 0.7 Å of both atoms' shortest: Cs–O 6.2 per nm² at 2.65–3.32 Å, Cl–Sr 6.2 per nm² at 3.04–3.34 Å, Cs–Zn 2.1 per nm² at 3.28–3.38 Å", "structure": {"cell_A": [[0.0, 5.791, 0.0], [-16.665, 0.0, 0.0], [0.0, 0.0, 56.0]], "symbols": "O Zn Sr O O Sr Zn O O Zn Sr O O Sr Zn O O Zn Sr O O Sr Zn O O Zn Sr O O Sr Zn O O Zn Sr O O Sr Zn O O Zn Sr O O Sr Zn O O Zn Sr O O Sr Zn O O Zn Sr O O Sr Zn O O Zn Sr O O Sr Zn O O Zn Sr O O Sr Zn O O Zn Sr O O Sr Zn O O Zn Sr O O Sr Zn O O Zn Sr O O Sr Zn O O Zn Sr O O Sr Zn O O Zn Sr O O Sr Zn O O Zn Sr O O Sr Zn O O Zn Sr O O Sr Zn O O Zn Sr O O Sr Zn O O Zn Sr O O Sr Zn O O Zn Sr O O Sr Zn O Cs Cl Cs Cl Cs Cl Cs Cl Cs Cl Cs Cl Cs Cl Cs Cl Cs Cl Cs Cl Cs Cl Cs Cl Cs Cl Cs Cl Cs Cl Cs Cl Cs Cl Cs Cl Cs Cl Cs Cl Cs Cl Cs Cl Cs Cl Cs Cl Cs Cl Cs Cl Cs Cl Cs Cl", "substrate_atoms": 160, "positions_from_the_learned_potential_A": [[-10.83, 4.41, 7.52], [-12.5, 3.94, 8.22], [-10.83, 0.88, 8.47], [-12.5, 2.44, 9.52], [-12.5, 5.42, 9.84], [-10.83, 3.9, 10.96], [-12.5, 1.1, 11.08], [-10.83, 1.49, 12.06], [-12.5, 4.29, 12.94], [-10.83, 4.61, 13.96], [-12.5, 1.78, 13.97], [-10.83, 0.29, 15.23], [-10.83, 3.19, 15.4], [-12.5, 4.68, 16.66], [-10.83, 1.71, 16.67], [-12.5, 1.39, 17.69], [-10.83, 4.4, 18.6], [-12.5, 4.08, 19.62], [-10.83, 1.11, 19.63], [-12.5, 2.61, 20.89], [-12.5, 5.5, 21.06], [-10.83, 4.01, 22.32], [-12.5, 1.18, 22.33], [-10.83, 1.5, 23.35], [-12.5, 4.31, 24.25], [-10.82, 4.68, 25.23], [-12.5, 1.88, 25.31], [-10.85, 0.35, 26.48], [-10.84, 3.32, 26.75], [-12.48, 4.84, 27.87], [-10.87, 1.81, 27.99], [-12.55, 1.41, 28.74], [-7.5, 4.41, 7.52], [-9.16, 3.94, 8.22], [-7.5, 0.88, 8.47], [-9.17, 2.44, 9.52], [-9.17, 5.42, 9.84], [-7.5, 3.9, 10.96], [-9.16, 1.1, 11.08], [-7.5, 1.49, 12.06], [-9.17, 4.29, 12.94], [-7.5, 4.61, 13.96], [-9.17, 1.78, 13.97], [-7.5, 0.29, 15.23], [-7.5, 3.19, 15.4], [-9.17, 4.68, 16.66], [-7.5, 1.71, 16.67], [-9.17, 1.39, 17.69], [-7.5, 4.4, 18.6], [-9.17, 4.08, 19.62], [-7.5, 1.11, 19.63], [-9.17, 2.61, 20.89], [-9.17, 5.5, 21.06], [-7.5, 4.01, 22.32], [-9.17, 1.18, 22.33], [-7.5, 1.5, 23.35], [-9.16, 4.29, 24.24], [-7.51, 4.67, 25.24], [-9.16, 1.86, 25.34], [-7.49, 0.34, 26.49], [-7.5, 3.32, 26.76], [-9.17, 4.81, 27.98], [-7.48, 1.8, 28.0], [-9.18, 1.41, 28.71], [-4.17, 4.41, 7.52], [-5.83, 3.94, 8.22], [-4.17, 0.88, 8.47], [-5.83, 2.44, 9.52], [-5.83, 5.42, 9.84], [-4.17, 3.9, 10.96], [-5.83, 1.1, 11.08], [-4.16, 1.49, 12.06], [-5.83, 4.29, 12.94], [-4.17, 4.61, 13.96], [-5.83, 1.78, 13.97], [-4.17, 0.29, 15.23], [-4.17, 3.19, 15.4], [-5.83, 4.68, 16.66], [-4.17, 1.71, 16.67], [-5.83, 1.39, 17.69], [-4.17, 4.4, 18.6], [-5.83, 4.08, 19.62], [-4.17, 1.11, 19.63], [-5.83, 2.61, 20.89], [-5.83, 5.5, 21.06], [-4.17, 4.01, 22.32], [-5.83, 1.18, 22.33], [-4.17, 1.5, 23.35], [-5.83, 4.3, 24.25], [-4.17, 4.69, 25.22], [-5.83, 1.87, 25.32], [-4.13, 0.36, 26.47], [-4.15, 3.34, 26.75], [-5.84, 4.83, 27.91], [-4.11, 1.81, 27.97], [-5.79, 1.41, 28.73], [-0.83, 4.41, 7.52], [-2.5, 3.94, 8.22], [-0.83, 0.88, 8.47], [-2.5, 2.44, 9.52], [-2.5, 5.42, 9.84], [-0.83, 3.9, 10.96], [-2.5, 1.1, 11.08], [-0.83, 1.49, 12.06], [-2.5, 4.29, 12.94], [-0.83, 4.61, 13.96], [-2.5, 1.78, 13.97], [-0.83, 0.29, 15.23], [-0.83, 3.19, 15.4], [-2.5, 4.68, 16.66], [-0.83, 1.71, 16.67], [-2.5, 1.39, 17.69], [-0.83, 4.4, 18.6], [-2.5, 4.08, 19.62], [-0.83, 1.11, 19.63], [-2.5, 2.61, 20.89], [-2.5, 5.5, 21.06], [-0.83, 4.01, 22.32], [-2.5, 1.18, 22.33], [-0.83, 1.5, 23.35], [-2.49, 4.31, 24.24], [-0.83, 4.7, 25.23], [-2.5, 1.89, 25.29], [-0.82, 0.38, 26.48], [-0.83, 3.36, 26.76], [-2.51, 4.85, 27.9], [-0.82, 1.82, 27.95], [-2.47, 1.43, 28.81], [-14.16, 4.41, 7.52], [-15.83, 3.94, 8.22], [-14.16, 0.88, 8.47], [-15.83, 2.44, 9.52], [-15.83, 5.42, 9.84], [-14.16, 3.9, 10.96], [-15.83, 1.1, 11.08], [-14.16, 1.49, 12.06], [-15.83, 4.29, 12.94], [-14.16, 4.61, 13.96], [-15.83, 1.78, 13.97], [-14.16, 0.29, 15.23], [-14.16, 3.19, 15.4], [-15.83, 4.68, 16.66], [-14.16, 1.71, 16.67], [-15.83, 1.39, 17.69], [-14.16, 4.4, 18.6], [-15.83, 4.08, 19.62], [-14.16, 1.11, 19.63], [-15.83, 2.61, 20.89], [-15.83, 5.5, 21.06], [-14.16, 4.01, 22.32], [-15.83, 1.18, 22.33], [-14.16, 1.5, 23.35], [-15.83, 4.31, 24.23], [-14.17, 4.7, 25.22], [-15.83, 1.89, 25.28], [-14.2, 0.37, 26.47], [-14.19, 3.35, 26.75], [-15.83, 4.86, 27.92], [-14.22, 1.82, 27.95], [-15.85, 1.44, 28.84], [-5.15, 1.59, 48.48], [-7.24, 4.48, 48.48], [-5.14, 4.49, 45.62], [-7.25, 1.59, 45.62], [-5.15, 1.59, 42.73], [-7.24, 4.48, 42.73], [-5.15, 4.48, 39.86], [-7.24, 1.59, 39.86], [-5.15, 1.59, 36.99], [-7.24, 4.48, 36.99], [-5.11, 4.49, 34.07], [-7.22, 1.59, 34.14], [-5.06, 1.59, 31.34], [-7.31, 4.44, 30.56], [-9.32, 1.59, 48.48], [-11.4, 4.48, 48.48], [-9.31, 4.49, 45.62], [-11.41, 1.59, 45.62], [-9.32, 1.59, 42.73], [-11.4, 4.48, 42.73], [-9.32, 4.48, 39.86], [-11.4, 1.59, 39.86], [-9.32, 1.59, 36.99], [-11.4, 4.48, 36.99], [-9.33, 4.49, 34.08], [-11.43, 1.59, 34.14], [-9.31, 1.61, 31.38], [-11.2, 4.44, 30.58], [-13.48, 1.59, 48.48], [-15.57, 4.48, 48.48], [-13.48, 4.49, 45.62], [-15.58, 1.59, 45.62], [-13.49, 1.59, 42.73], [-15.57, 4.48, 42.73], [-13.49, 4.48, 39.86], [-15.57, 1.59, 39.86], [-13.49, 1.59, 36.99], [-15.57, 4.48, 36.99], [-13.54, 4.49, 34.08], [-15.58, 1.58, 34.18], [-13.57, 1.6, 31.29], [-15.51, 4.48, 31.0], [-0.99, 1.59, 48.48], [-3.07, 4.48, 48.48], [-0.98, 4.49, 45.62], [-3.08, 1.59, 45.62], [-0.99, 1.59, 42.73], [-3.07, 4.48, 42.73], [-0.99, 4.48, 39.86], [-3.07, 1.59, 39.86], [-0.99, 1.59, 36.99], [-3.07, 4.48, 36.99], [-0.98, 4.48, 34.04], [-3.05, 1.58, 34.17], [-0.95, 1.6, 31.24], [-3.18, 4.45, 30.87]], "relaxed_positions_A": [[-10.83, 4.41, 7.52], [-12.5, 3.94, 8.22], [-10.83, 0.88, 8.47], [-12.5, 2.44, 9.52], [-12.5, 5.42, 9.84], [-10.83, 3.9, 10.96], [-12.5, 1.1, 11.08], [-10.83, 1.49, 12.06], [-12.5, 4.29, 12.94], [-10.83, 4.61, 13.96], [-12.5, 1.78, 13.97], [-10.83, 0.29, 15.23], [-10.83, 3.19, 15.4], [-12.5, 4.68, 16.66], [-10.83, 1.71, 16.67], [-12.5, 1.39, 17.69], [-10.83, 4.4, 18.6], [-12.5, 4.08, 19.62], [-10.83, 1.11, 19.63], [-12.5, 2.61, 20.89], [-12.5, 5.5, 21.06], [-10.83, 4.01, 22.32], [-12.5, 1.18, 22.33], [-10.83, 1.5, 23.35], [-12.5, 4.29, 24.25], [-10.82, 4.67, 25.23], [-12.5, 1.87, 25.3], [-10.85, 0.35, 26.48], [-10.84, 3.32, 26.76], [-12.49, 4.84, 27.88], [-10.87, 1.8, 28.0], [-12.55, 1.4, 28.76], [-7.5, 4.41, 7.52], [-9.16, 3.94, 8.22], [-7.5, 0.88, 8.47], [-9.17, 2.44, 9.52], [-9.17, 5.42, 9.84], [-7.5, 3.9, 10.96], [-9.16, 1.1, 11.08], [-7.5, 1.49, 12.06], [-9.17, 4.29, 12.94], [-7.5, 4.61, 13.96], [-9.17, 1.78, 13.97], [-7.5, 0.29, 15.23], [-7.5, 3.19, 15.4], [-9.17, 4.68, 16.66], [-7.5, 1.71, 16.67], [-9.17, 1.39, 17.69], [-7.5, 4.4, 18.6], [-9.17, 4.08, 19.62], [-7.5, 1.11, 19.63], [-9.17, 2.61, 20.89], [-9.17, 5.5, 21.06], [-7.5, 4.01, 22.32], [-9.17, 1.18, 22.33], [-7.5, 1.5, 23.35], [-9.17, 4.28, 24.24], [-7.51, 4.67, 25.24], [-9.16, 1.85, 25.33], [-7.49, 0.34, 26.49], [-7.5, 3.32, 26.76], [-9.17, 4.8, 27.97], [-7.48, 1.79, 28.0], [-9.18, 1.4, 28.72], [-4.17, 4.41, 7.52], [-5.83, 3.94, 8.22], [-4.17, 0.88, 8.47], [-5.83, 2.44, 9.52], [-5.83, 5.42, 9.84], [-4.17, 3.9, 10.96], [-5.83, 1.1, 11.08], [-4.16, 1.49, 12.06], [-5.83, 4.29, 12.94], [-4.17, 4.61, 13.96], [-5.83, 1.78, 13.97], [-4.17, 0.29, 15.23], [-4.17, 3.19, 15.4], [-5.83, 4.68, 16.66], [-4.17, 1.71, 16.67], [-5.83, 1.39, 17.69], [-4.17, 4.4, 18.6], [-5.83, 4.08, 19.62], [-4.17, 1.11, 19.63], [-5.83, 2.61, 20.89], [-5.83, 5.5, 21.06], [-4.17, 4.01, 22.32], [-5.83, 1.18, 22.33], [-4.17, 1.5, 23.35], [-5.83, 4.29, 24.25], [-4.17, 4.69, 25.22], [-5.84, 1.86, 25.31], [-4.13, 0.36, 26.47], [-4.15, 3.34, 26.76], [-5.84, 4.82, 27.9], [-4.11, 1.81, 27.97], [-5.79, 1.39, 28.74], [-0.83, 4.41, 7.52], [-2.5, 3.94, 8.22], [-0.83, 0.88, 8.47], [-2.5, 2.44, 9.52], [-2.5, 5.42, 9.84], [-0.83, 3.9, 10.96], [-2.5, 1.1, 11.08], [-0.83, 1.49, 12.06], [-2.5, 4.29, 12.94], [-0.83, 4.61, 13.96], [-2.5, 1.78, 13.97], [-0.83, 0.29, 15.23], [-0.83, 3.19, 15.4], [-2.5, 4.68, 16.66], [-0.83, 1.71, 16.67], [-2.5, 1.39, 17.69], [-0.83, 4.4, 18.6], [-2.5, 4.08, 19.62], [-0.83, 1.11, 19.63], [-2.5, 2.61, 20.89], [-2.5, 5.5, 21.06], [-0.83, 4.01, 22.32], [-2.5, 1.18, 22.33], [-0.83, 1.5, 23.35], [-2.49, 4.3, 24.24], [-0.83, 4.7, 25.23], [-2.5, 1.89, 25.28], [-0.82, 0.38, 26.48], [-0.83, 3.36, 26.77], [-2.51, 4.85, 27.9], [-0.82, 1.81, 27.96], [-2.47, 1.41, 28.83], [-14.16, 4.41, 7.52], [-15.83, 3.94, 8.22], [-14.16, 0.88, 8.47], [-15.83, 2.44, 9.52], [-15.83, 5.42, 9.84], [-14.16, 3.9, 10.96], [-15.83, 1.1, 11.08], [-14.16, 1.49, 12.06], [-15.83, 4.29, 12.94], [-14.16, 4.61, 13.96], [-15.83, 1.78, 13.97], [-14.16, 0.29, 15.23], [-14.16, 3.19, 15.4], [-15.83, 4.68, 16.66], [-14.16, 1.71, 16.67], [-15.83, 1.39, 17.69], [-14.16, 4.4, 18.6], [-15.83, 4.08, 19.62], [-14.16, 1.11, 19.63], [-15.83, 2.61, 20.89], [-15.83, 5.5, 21.06], [-14.16, 4.01, 22.32], [-15.83, 1.18, 22.33], [-14.16, 1.5, 23.35], [-15.84, 4.3, 24.24], [-14.17, 4.7, 25.22], [-15.83, 1.89, 25.27], [-14.2, 0.37, 26.47], [-14.19, 3.35, 26.76], [-15.83, 4.86, 27.91], [-14.22, 1.81, 27.96], [-15.85, 1.42, 28.86], [-5.15, 1.58, 48.44], [-7.23, 4.47, 48.43], [-5.14, 4.49, 45.57], [-7.24, 1.58, 45.58], [-5.15, 1.58, 42.69], [-7.23, 4.48, 42.69], [-5.15, 4.48, 39.82], [-7.23, 1.58, 39.82], [-5.15, 1.58, 36.95], [-7.23, 4.48, 36.95], [-5.11, 4.48, 34.03], [-7.21, 1.58, 34.14], [-5.06, 1.58, 31.31], [-7.31, 4.45, 30.57], [-9.32, 1.58, 48.44], [-11.4, 4.47, 48.43], [-9.31, 4.49, 45.57], [-11.41, 1.58, 45.58], [-9.32, 1.58, 42.69], [-11.4, 4.48, 42.69], [-9.32, 4.48, 39.82], [-11.4, 1.58, 39.82], [-9.32, 1.58, 36.95], [-11.4, 4.48, 36.95], [-9.33, 4.48, 34.04], [-11.43, 1.58, 34.13], [-9.31, 1.6, 31.36], [-11.21, 4.45, 30.6], [-13.48, 1.58, 48.44], [-15.57, 4.47, 48.43], [-13.47, 4.49, 45.57], [-15.58, 1.58, 45.58], [-13.48, 1.58, 42.69], [-15.57, 4.48, 42.69], [-13.48, 4.48, 39.82], [-15.57, 1.58, 39.82], [-13.48, 1.58, 36.95], [-15.57, 4.48, 36.95], [-13.53, 4.48, 34.03], [-15.58, 1.58, 34.18], [-13.57, 1.59, 31.27], [-15.51, 4.46, 30.98], [-0.98, 1.58, 48.44], [-3.07, 4.47, 48.43], [-0.97, 4.49, 45.57], [-3.08, 1.58, 45.58], [-0.99, 1.58, 42.69], [-3.07, 4.48, 42.69], [-0.99, 4.48, 39.82], [-3.07, 1.58, 39.82], [-0.99, 1.58, 36.95], [-3.07, 4.48, 36.95], [-0.98, 4.47, 34.0], [-3.04, 1.58, 34.17], [-0.95, 1.58, 31.23], [-3.17, 4.45, 30.88]], "largest_force_eV_per_A": 0.04}, "run_times": ["structure search with the learned potential PET-MAD and D3 (216 atoms): 292 s on 16 vCPUs (AMD EPYC).", "r²SCAN+rVV10 potentials and edges of a bulk crystal in our DFT code, 2 runs (2 to 16 atoms): 5 to 10 s each on 16 vCPUs (AMD EPYC, Intel Xeon).", "HSE06 band edges of a bulk crystal in our DFT code, 2 runs (2 to 16 atoms): 5 to 8 s each on 16 vCPUs (AMD EPYC).", "r²SCAN+rVV10 relaxation of a slab in our DFT code, 3 runs (56 to 216 atoms): 47 to 725 s each on 16 vCPUs (Intel Xeon).", "r²SCAN+rVV10 single point of a slab in our DFT code, 3 runs (56 to 216 atoms): 66 to 372 s each on 16 vCPUs (Intel Xeon)."]}